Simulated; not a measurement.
{"material": "perovskite SrTiO₃ with 1 La for Sr and 1 Al for Ti in 4 formula units, in the lowest arrangement found, stress-free", "wanted": "its energy against competing phases", "series": ["perovskite SrTiO₃ with 1 La for Sr in 4 formula units, made neutral, in the lowest arrangement found, stress-free: what makes it neutral changes"], "method": "Plane-wave PAW DFT in VASP 6.6.1 (a patched build, r10), at 0 K and without spin, in a neutral periodic cell, Sr₃LaTi₃AlO₁₂. It has a cutoff of 600 eV, mostly the GW potentials, a correction for Pulay stress, and 16 k-points, moved a quarter of a step off Γ. The learned potential PET-MAD searched for distortions from 34 shaken starts, and PBEsol relaxed its lowest minimum. As the cell repeats, its added La and Al atoms form endless rows of sites under 4 Å apart. Each functional relaxed the atoms and the lattice itself, and went on downhill wherever a vibration at Γ was unstable, alone or with a strain, whose stiffness was taken from the learned potential. So only distortions with this cell's period were tried. Each other phase has its own search and relaxations, in a cell and on a k-mesh of its own. HSE06's energies are for the r²SCAN+rVV10 structures, as PBEsol's on a fine k-mesh plus the hybrid's change from it on a coarse one.", "definitions": "A formula unit is that of the undoped host, SrTiO₃, with its share of any added or missing atoms. Energies have no zero-point or thermal part, and no surfaces. A cell's framework is the bonds of the cations on Ti's sites, up to 1.3 times each one's mean length. The cell counts as its phase while it keeps most of the ideal framework's bonds, gains few others, and keeps roughly its shape, so it may be tilted, distorted, or rebuilt around a dopant. Coordinations are Hoppe's effective ones. Other compounds of these elements, which weren't tried, may lie lower.", "known_errors": ["These energies have no check against measurements for such oxides.", "In four cases, finer k-meshes moved these energies by up to 1.5 meV per formula unit (6% of that difference), and HSE06's by up to 4 meV (1% of that one).", "A doped cell is one arrangement, and not an average over them. So the arrangement, and the cell's shape, can decide the sign of a change, and of a trend with the share.", "The learned potential slightly favours polar forms. Of the first 135 cells that were searched again from another seed, two ended lower, by 1 and 4 meV per formula unit. "], "a_formula_unit_could_split_into": {"perovskite SrTiO₃": 0.75, "perovskite LaAlO₃": 0.25}, "its energy over the compounds into which it could split, in meV per formula unit": {"r²SCAN+rVV10": 36.7, "PBEsol": 29.1, "LDA": 22.8, "HSE06": 43.8, "methods_agree_on_the_sign": "yes"}, "each_phase_in_r²SCAN+rVV10": {"perovskite": {"space_group": "P2", "a_b_c_A": [3.853, 3.852, 3.891], "volume_per_formula_unit_A3": 57.75, "mean_bond_A_and_coordination": {"Sr": [2.712, 11.3], "La": [2.667, 11.0], "Ti": [1.948, 6.0], "Al": [1.917, 6.0]}, "framework's_bonds": {"ideal": 24, "lost": 0, "new": 0}, "largest_shift_from_an_ideal_site_A": 0.32, "HSE06_gap_eV": 3.51}, "perovskite SrTiO₃": {"space_group": "Cc", "a_b_c_A": [3.899, 3.899, 3.894], "volume_per_formula_unit_A3": 59.2, "mean_bond_A_and_coordination": {"Sr": [2.743, 11.7], "Ti": [1.949, 5.9]}, "framework's_bonds": {"ideal": 24, "lost": 0, "new": 0}, "largest_shift_from_an_ideal_site_A": 0.13, "HSE06_gap_eV": 3.49}, "perovskite LaAlO₃": {"space_group": "Imma", "a_b_c_A": [3.784, 3.775, 3.784], "volume_per_formula_unit_A3": 54.04, "mean_bond_A_and_coordination": {"La": [2.65, 11.4], "Al": [1.896, 6.0]}, "framework's_bonds": {"ideal": 24, "lost": 0, "new": 0}, "largest_shift_from_an_ideal_site_A": 0.18, "HSE06_gap_eV": 5.15}}, "run_times": ["a search with the learned potential PET-MAD, 3 runs (20 atoms): 79 to 157 s each on 16 vCPUs (AMD EPYC, Intel Xeon).", "PBEsol relaxation in VASP, 8 runs (20 atoms): 97 to 380 s each on 16 vCPUs (AMD EPYC, Intel Xeon).", "PBEsol forces on displaced atoms in VASP, 11 runs (20 atoms): 586 to 1,289 s each on 16 vCPUs (AMD EPYC, Intel Xeon).", "r²SCAN+rVV10 relaxation in VASP, 5 runs (20 atoms): 293 to 1,617 s each on 16 vCPUs (AMD EPYC, Intel Xeon).", "PBEsol permittivity and Born charges by perturbation theory in VASP, 4 runs (20 atoms): 465 to 1,308 s each on 16 vCPUs (AMD EPYC, Intel Xeon).", "r²SCAN+rVV10 forces on displaced atoms in VASP, 9 runs (20 atoms): 475 to 840 s each on 16 vCPUs (AMD EPYC).", "r²SCAN+rVV10 relaxation under constant forces in VASP, 3 runs (20 atoms): 1,101 to 1,353 s each on 16 vCPUs (AMD EPYC).", "r²SCAN+rVV10 levels on a fine mesh in VASP (20 atoms): 291 s on 16 vCPUs (Intel Xeon).", "PBEsol relaxation under constant forces in VASP, 2 runs (20 atoms): 246 to 718 s each on 16 vCPUs (AMD EPYC, Intel Xeon).", "PBEsol levels on a fine mesh in VASP, 4 runs (20 atoms): 118 to 176 s each on 16 vCPUs (AMD EPYC, Intel Xeon).", "LDA relaxation in VASP, 3 runs (20 atoms): 229 to 856 s each on 16 vCPUs (AMD EPYC, Intel Xeon).", "LDA forces on displaced atoms in VASP, 5 runs (20 atoms): 126 to 532 s each on 16 vCPUs (AMD EPYC, Intel Xeon).", "LDA permittivity and Born charges by perturbation theory in VASP (20 atoms): 472 s on 16 vCPUs (Intel Xeon).", "LDA relaxation under constant forces in VASP (20 atoms): 203 s on 16 vCPUs (Intel Xeon).", "LDA levels on a fine mesh in VASP (20 atoms): 209 s on 16 vCPUs (AMD EPYC).", "HSE06 single point in VASP, 3 runs (20 atoms): 255 to 371 s each on 32 vCPUs (AMD EPYC).", "dielectric-dependent hybrid single point in VASP (20 atoms): 410 s on 32 vCPUs (AMD EPYC)."]}